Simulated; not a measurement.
{"formula": "Y2Mn3Al9", "space_group": "Cmcm", "property": "plasma frequency and Fermi velocity", "method": {"name": "r²SCAN", "program": "The DFT code and BoltzTraP2 26.3.1", "known_error": "In our tests on 28 metals, its plasma frequencies missed the measured ones by 13% in the median and were mostly too high, most of all in the magnets Fe and FeSn, at 1.7 and 2.6 times the measured."}, "notes": ["BoltzTraP2 interpolated the bands from 548 irreducible k-points. The sums over the Fermi surface are at 300 K, without spin–orbit coupling. The plasma frequency is Drude's, unscreened. All electrons are taken to have one mean free path λ, which isn't calculated. Correlations that make electrons heavier are left out.", "These are the figures of the magnetic order that is given, and can change much with that order.", "The remaining notes are on the crystal's structure and ground state.", "r²SCAN can give a metal moments that are too large, or that the real one lacks, and can choose the wrong order."], "values": {"plasma_frequency_eV": 2.17, "rms_fermi_velocity_1e5_m_per_s": 3.15, "resistivity_times_mean_free_path_1e-16_ohm_m2": 38.9, "lowest_plasma_frequency_eV": 1.91, "highest_plasma_frequency_eV": 2.45, "resistivity_times_mean_free_path_along_best_axis_1e-16_ohm_m2": 27.8, "resistivity_times_mean_free_path_along_worst_axis_1e-16_ohm_m2": 58.3, "spin_polarisation_of_current_percent": -5}, "structure": {"cell": {"a": 13.04, "b": 7.634, "c": 9.563}, "sites": [["Y", "8g", 0.1613, 0.1675, 0.25], ["Mn", "4a", 0, 0, 0], ["Mn", "8e", 0.325, 0, 0], ["Al", "4c", 0, 0.8692, 0.25], ["Al", "8f", 0, 0.3398, 0.0537], ["Al", "8g", 0.1059, 0.5547, 0.25], ["Al", "16h", 0.1643, 0.1714, 0.5773]], "relaxed_in": "r²SCAN", "starting_structure": "a guess, made by putting other elements into another crystal's structure, and relaxing or resizing it with learned potentials"}, "ground_state": {"method": "r²SCAN", "program": "dft", "energy_above_hull_meV_per_atom": 36, "magnetic_order": "ferromagnetic"}, "notes_on_the_results": {"notes": ["The plasma frequency is 2.45 eV along c, 2.12 along b and 1.91 along a, with a root mean square of 2.17.", "The resistivity times λ is 27.8 × 10⁻¹⁶ Ω m² along c, 41.6 along b and 58.3 along a, with a harmonic mean of 38.9.", "The mean plasma frequency is 1.49 eV for the majority spin and 1.57 eV for the minority spin, which add in squares. In these sums the two spins have 0.03 and 0.28 states per eV and atom, with root-mean-square velocities of 6.61 and 2.42 × 10⁵ m/s. With one relaxation time, the current's spin polarisation is 5%, in favour of the minority spin."]}, "run_times": {"this_property": ["r²SCAN single point with band energies, 8 runs (28 atoms, 192 k-points, spin-polarised): from 43 s (bands at 36 k-points) to 2.6 min (bands at 320 k-points) on 16 vCPUs, summing to 13 min.", "BoltzTraP2, band interpolation and Boltzmann transport, 4 runs (28 atoms): from 5 s (21 bands, 36 irreducible k-points) to 9 s (24 bands, 548 irreducible k-points) on 4 vCPUs (AMD EPYC), summing to 25 s.", "Together these used 3.4 vCPU-hours."]}}